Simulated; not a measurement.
{"material": "Cmc2₁ Ag₂GeS₃(110) on P4/nmm BaZrN₂(001)", "family": "junctions of semiconductors and insulators", "design": {"substrate": "BaZrN2", "film": "Ag2GeS3", "fit": 1}, "method": "One abrupt interface between two stoichiometric slabs in vacuum, at 0 K, with the film strained to the substrate. Indices are on the axes of each space group's standard setting. Each crystal was relaxed beforehand in r²SCAN+rVV10 in VASP. The learned potential PET-MAD ranked its faces and endings, and with D3 chose the arrangement, and but for magnetic metals and some other magnets set the film's thinning and inner displacements and each slab's far face, which DFT holds as they are. r²SCAN+rVV10 in our DFT code (PAW, 480 eV, dipole correction) relaxed up to 6 Å on each side of the interface, and the same atoms of each slab alone, for up to three pairs of endings. The values are those of the pair with the highest work of separation less the cost of its two cuts, which is the potential's less what the bare slabs gain in DFT. Band edges are those of the unstrained bulk crystals in HSE06, plus any spin–orbit shift from r²SCAN in VASP, lined up by the atoms' potentials in each slab's middle, and followed to the interface along any field there.", "check_against_measurements": {"summary": "The valence offsets were compared with published measurements on 103 pairs, whatever face was measured, and the conduction offsets on 40, many of them derived from measured gaps. They were 0.91 and 0.93 eV off (root mean square). Half of the valence offsets were within 0.38 eV, but 19 missed by over 1 eV, and the worst by 3.9 eV. Sorted afterwards, those with a face that is said to be made neutral by a partly filled plane, or with a warning of a field, did no better than predicting no change, and those with a gap of over 6 eV were about 1.2 eV off. The work and the dipole are unchecked. About a fifth of the library was added after this comparison: most of its magnets, ordered alloys and semimetals, every crystal of over 24 atoms, and those with Pr, Nd or a noble gas.", "properties": {"valence offset": {"bar": "missed, with a mean error in a change of 0.92 eV, against a bar of 0.35 and 1.76 for predicting no change", "least_change_taken_as_resolved": "0.95 eV"}, "conduction offset": {"bar": "missed, with a mean error in a change of 0.70 eV, against a bar of 0.35 and 1.42 for predicting no change", "least_change_taken_as_resolved": "0.95 eV"}}}, "warnings": ["Nothing tests how far the two crystals would react in time, or whether this interface could be grown. Other faces, endings or oxygen contents can give very different values."], "caution": "Some of these results are doubtful; see the notes after them.", "substrate": {"formula": "BaZrN2", "space_group": "P4/nmm", "lattice_lengths_A": [4.163, 4.163, 8.362], "face": "(001)", "cells_in_the_ending": 1, "outer_planes_before_relaxing": "BaN, Zr at 2.2 Å, N₂ at 2.9 Å", "on_the_relaxed_bare_face": "each element's outermost atom lies at a depth of 0.0 Å for Ba, 0.3 Å for N and 2.2 Å for Zr", "hse06_gap_eV": 1.98, "r2scan_rvv10_gap_without_spin_orbit_coupling_eV": 1.43, "spin_orbit_coupling_included": true, "bare_ionisation_energy_eV": 2.72, "bare_electron_affinity_eV": 0.74}, "film": {"formula": "Ag2GeS3", "space_group": "Cmc2_1", "lattice_lengths_A": [11.71, 6.995, 6.43], "face": "(110)", "cells_in_the_ending": 1, "outer_planes_before_relaxing": "GeS₂, Ag at 0.3 Å, Ag₂S at 2.1 Å, S at 2.4 Å", "on_the_relaxed_bare_face": "each element's outermost atom lies at a depth of 0.0 Å for S, 0.7 Å for Ge and 0.9 Å for Ag", "note": "The lattice lengths are the unstrained crystal's, and the bare levels the strained film's.", "hse06_gap_eV": 1.62, "r2scan_rvv10_gap_without_spin_orbit_coupling_eV": 0.92, "spin_orbit_coupling_included": true, "bare_ionisation_energy_eV": 6.3, "bare_electron_affinity_eV": 4.68}, "fit": "2 cells of Ag₂GeS₃(110) on 5 of BaZrN₂(001), with [1-1-2] along [120], in 86.6 Å² and 216 atoms; the film is strained by +2.4% and −3.5% in the plane and +0.9% along its normal", "values": {"valence_offset_eV": -0.55, "conduction_offset_eV": -0.91, "work_of_separation_J_per_m2": 0.63, "shortest_distance_across_A": 3.05, "interface_dipole_eV": 3.03, "alignment": "staggered (type II), with the lower conduction edge in Ag₂GeS₃ and the higher valence edge in BaZrN₂"}, "standard_errors": {}, "definitions": {"valence_offset_eV": "The film's valence edge less the substrate's.", "conduction_offset_eV": "The film's conduction edge less the substrate's.", "work_of_separation_J_per_m2": "The energy to part the interface into two relaxed slabs, with the film still strained.", "shortest_distance_across_A": "The shortest distance between an atom of the substrate and one of the film.", "interface_dipole_eV": "How far joining raises the film's levels against the substrate's, from where a common vacuum level puts them."}, "search": ["the learned potential PET-MAD, with D3's dispersion, relaxed 32 placings, and has a work of separation of 0.93 J/m² for this one", "BaZrN₂ ends, before relaxing and in one cell of its face, in BaN, Zr at 2.2 Å, N₂ at 2.9 Å", "Ag₂GeS₃ ends, before relaxing and in one cell of its face, in GeS₂, Ag at 0.3 Å, Ag₂S at 2.1 Å, S at 2.4 Å"], "other_endings": [], "bonding": "shortest distance across 3.05 Å (S–Ba, the film's atom first); contacts within 1.17 times their covalent radii and 0.7 Å of both atoms' shortest: S–Ba 6.9 per nm² at 3.05–3.46 Å, Ge–Ba 3.5 per nm² at 3.52–3.81 Å, Ag–Ba 2.3 per nm² at 3.76–3.93 Å", "structure": {"cell_A": [[4.163, 8.325, 0.0], [-8.325, 4.163, 0.0], [0.0, 0.0, 64.0]], "symbols": "Ba N Zr N N Zr N Ba Ba N Zr N N Zr N Ba Ba N Zr N N Zr N Ba Ba N Zr N N Zr N Ba Ba N Zr N N Zr N Ba Ba N Zr N N Zr N Ba Ba N Zr N N Zr N Ba Ba N Zr N N Zr N Ba Ba N Zr N N Zr N Ba Ba N Zr N N Zr N Ba Ba N Zr N N Zr N Ba Ba N Zr N N Zr N Ba Ba N Zr N N Zr N Ba Ba N Zr N N Zr N Ba Ba N Zr N N Zr N Ba S S Ge Ag S Ag Ag S Ag Ge S S S S Ge Ag S Ag Ag S Ag Ge S S S S Ge Ag S Ag Ag S Ag Ge S S S S Ge Ag S Ag Ag S Ag Ge S S S S Ge Ag S Ag Ag S Ag Ge S S S S Ge Ag S Ag Ag S Ag Ge S S S S Ge Ag S Ag Ag S Ag Ge S S S S Ge Ag S Ag Ag S Ag Ge S S", "substrate_atoms": 120, "positions_from_the_learned_potential_A": [[-4.16, 6.24, 7.76], [-2.09, 4.16, 8.11], [-2.08, 4.16, 10.08], [-4.16, 4.16, 10.82], [-2.08, 6.24, 10.82], [-4.16, 6.24, 11.54], [-4.16, 6.24, 13.53], [-2.08, 4.16, 13.71], [-4.16, 6.24, 16.26], [-2.08, 4.16, 16.44], [-2.08, 4.16, 18.43], [-4.16, 4.16, 19.16], [-2.08, 6.24, 19.16], [-4.16, 6.24, 19.9], [-4.16, 6.24, 21.89], [-2.08, 4.16, 22.07], [-4.16, 6.24, 24.62], [-2.08, 4.16, 24.8], [-2.08, 4.17, 26.8], [-4.16, 4.16, 27.47], [-2.08, 6.25, 27.49], [-4.17, 6.24, 28.25], [-4.17, 6.22, 30.19], [-2.16, 4.09, 30.78], [-4.16, 10.4, 7.76], [-2.09, 8.32, 8.11], [-2.08, 8.32, 10.08], [-4.16, 8.32, 10.82], [-2.08, 10.4, 10.82], [-4.16, 10.41, 11.54], [-4.16, 10.41, 13.53], [-2.08, 8.33, 13.71], [-4.16, 10.41, 16.26], [-2.08, 8.33, 16.44], [-2.08, 8.33, 18.43], [-4.16, 8.33, 19.16], [-2.08, 10.41, 19.16], [-4.16, 10.41, 19.9], [-4.16, 10.41, 21.89], [-2.08, 8.33, 22.07], [-4.16, 10.41, 24.62], [-2.08, 8.33, 24.8], [-2.09, 8.33, 26.81], [-4.17, 8.33, 27.51], [-2.09, 10.41, 27.49], [-4.17, 10.43, 28.26], [-4.13, 10.5, 30.2], [-2.08, 8.34, 30.67], [0.01, 2.08, 7.76], [-6.25, 4.16, 8.11], [-6.24, 4.16, 10.08], [-4.16, 12.48, 10.82], [-6.24, 6.24, 10.82], [-0.0, 2.08, 11.54], [-0.0, 2.08, 13.53], [-6.24, 4.16, 13.71], [-0.0, 2.08, 16.26], [-6.24, 4.16, 16.44], [-6.24, 4.16, 18.43], [0.0, 0.0, 19.16], [-6.24, 6.24, 19.16], [-0.0, 2.08, 19.9], [-0.0, 2.08, 21.89], [-6.24, 4.16, 22.07], [-0.0, 2.08, 24.62], [-6.24, 4.16, 24.8], [-6.25, 4.16, 26.81], [-8.32, 4.17, 27.47], [-6.25, 6.24, 27.49], [-0.01, 2.09, 28.26], [0.01, 2.17, 30.19], [-6.23, 4.17, 30.79], [0.01, 6.24, 7.76], [2.08, 4.16, 8.11], [-6.24, 8.32, 10.08], [0.0, 4.16, 10.82], [2.08, 6.24, 10.82], [-0.0, 6.24, 11.54], [0.0, 6.24, 13.53], [2.08, 4.16, 13.71], [0.0, 6.24, 16.26], [2.08, 4.16, 16.44], [2.08, 4.16, 18.43], [-0.0, 4.16, 19.16], [2.08, 6.24, 19.16], [0.0, 6.24, 19.9], [0.0, 6.24, 21.89], [2.08, 4.16, 22.07], [0.0, 6.24, 24.62], [2.08, 4.16, 24.8], [-6.24, 8.32, 26.81], [0.01, 4.16, 27.47], [2.09, 6.25, 27.45], [0.02, 6.25, 28.23], [0.09, 6.3, 30.15], [1.98, 4.06, 30.79], [-4.16, 2.08, 7.76], [2.08, 8.32, 8.11], [2.08, 8.32, 10.08], [0.0, 8.32, 10.82], [-2.08, 2.08, 10.82], [-0.0, 10.41, 11.54], [-4.16, 2.08, 13.53], [2.08, 8.33, 13.71], [-4.16, 2.08, 16.26], [2.08, 8.33, 16.44], [2.08, 8.33, 18.43], [-0.0, 8.33, 19.16], [-2.08, 2.08, 19.16], [-4.16, 2.08, 19.9], [-4.16, 2.08, 21.89], [2.08, 8.33, 22.07], [-4.16, 2.08, 24.62], [2.08, 8.33, 24.8], [2.08, 8.33, 26.8], [-0.0, 8.33, 27.44], [-2.08, 2.09, 27.46], [-4.15, 2.08, 28.24], [-4.17, 2.09, 30.17], [2.01, 8.07, 31.02], [0.15, 4.63, 56.24], [-1.13, 1.16, 56.17], [0.27, 2.64, 55.52], [-4.21, 11.56, 55.35], [-6.48, 6.2, 54.18], [-2.33, 1.5, 53.94], [-5.83, 3.75, 54.0], [-3.29, 3.83, 53.69], [0.5, 2.51, 52.1], [-2.5, 4.68, 51.84], [-0.34, 4.86, 51.79], [-1.26, 0.65, 51.74], [-3.2, 3.46, 50.03], [-6.43, 6.27, 49.98], [1.63, 9.53, 49.92], [-5.7, 3.88, 49.64], [-1.4, 1.02, 48.07], [0.68, 2.51, 47.83], [3.33, 6.91, 47.89], [-0.33, 4.8, 47.62], [1.35, 9.72, 46.04], [0.45, 5.66, 45.78], [-3.63, 3.76, 45.73], [-6.62, 5.78, 45.66], [-0.24, 4.45, 43.97], [-1.39, 1.01, 43.92], [0.43, 2.19, 43.86], [-4.83, 11.11, 43.59], [-6.77, 6.17, 42.01], [-2.61, 1.41, 41.77], [-6.2, 3.73, 41.83], [-3.62, 3.71, 41.56], [0.15, 2.38, 39.98], [-2.83, 4.56, 39.72], [-0.67, 4.75, 39.67], [2.58, 8.85, 39.6], [-3.53, 3.34, 37.91], [-6.82, 6.12, 37.85], [1.28, 9.4, 37.81], [-6.07, 3.75, 37.44], [2.45, 9.16, 35.98], [0.18, 2.58, 35.75], [2.79, 6.66, 35.66], [-0.83, 4.82, 35.54], [0.59, 9.44, 34.39], [-0.33, 5.49, 33.41], [-4.13, 3.39, 33.42], [-6.98, 5.67, 33.63], [-1.93, 10.88, 56.24], [-3.21, 7.4, 56.17], [-1.82, 8.88, 55.52], [-2.13, 5.32, 55.35], [-0.23, 8.29, 54.18], [-4.41, 7.74, 53.94], [0.41, 5.83, 54.0], [2.96, 5.91, 53.69], [-1.58, 8.75, 52.1], [-4.58, 10.92, 51.84], [-2.42, 11.1, 51.79], [-3.34, 6.89, 51.74], [-5.28, 9.7, 50.03], [-0.18, 8.35, 49.98], [-4.61, 7.45, 49.92], [0.54, 5.96, 49.64], [-3.48, 7.26, 48.07], [-1.4, 8.75, 47.83], [-2.91, 4.83, 47.89], [-2.42, 11.05, 47.62], [-4.89, 7.64, 46.04], [-5.79, 3.58, 45.78], [2.61, 5.84, 45.73], [-0.38, 7.87, 45.66], [-2.32, 10.69, 43.97], [-3.47, 7.25, 43.92], [-1.65, 8.44, 43.86], [-2.74, 4.87, 43.59], [-0.52, 8.25, 42.01], [-4.69, 7.65, 41.77], [0.05, 5.81, 41.83], [2.63, 5.79, 41.56], [-1.93, 8.63, 39.98], [-4.91, 10.81, 39.72], [-2.75, 10.99, 39.67], [-3.66, 6.77, 39.6], [-5.6, 9.56, 37.92], [-0.55, 8.24, 37.87], [-4.99, 7.29, 37.83], [0.23, 5.87, 37.49], [-3.88, 7.06, 35.95], [-1.76, 8.46, 35.68], [-3.37, 4.61, 35.54], [-2.87, 10.78, 35.51], [-5.72, 7.84, 34.49], [-5.88, 4.04, 34.58], [1.98, 5.79, 33.46], [-0.92, 7.73, 33.42]], "relaxed_positions_A": [[-4.16, 6.24, 7.76], [-2.09, 4.16, 8.11], [-2.08, 4.16, 10.08], [-4.16, 4.16, 10.82], [-2.08, 6.24, 10.82], [-4.16, 6.24, 11.54], [-4.16, 6.24, 13.53], [-2.08, 4.16, 13.71], [-4.16, 6.24, 16.26], [-2.08, 4.16, 16.44], [-2.08, 4.16, 18.43], [-4.16, 4.16, 19.16], [-2.08, 6.24, 19.16], [-4.16, 6.24, 19.9], [-4.16, 6.24, 21.89], [-2.08, 4.16, 22.07], [-4.16, 6.24, 24.62], [-2.08, 4.16, 24.8], [-2.08, 4.16, 26.8], [-4.16, 4.16, 27.5], [-2.08, 6.25, 27.51], [-4.17, 6.24, 28.26], [-4.17, 6.24, 30.23], [-2.16, 4.1, 30.75], [-4.16, 10.4, 7.76], [-2.09, 8.32, 8.11], [-2.08, 8.32, 10.08], [-4.16, 8.32, 10.82], [-2.08, 10.4, 10.82], [-4.16, 10.41, 11.54], [-4.16, 10.41, 13.53], [-2.08, 8.33, 13.71], [-4.16, 10.41, 16.26], [-2.08, 8.33, 16.44], [-2.08, 8.33, 18.43], [-4.16, 8.33, 19.16], [-2.08, 10.41, 19.16], [-4.16, 10.41, 19.9], [-4.16, 10.41, 21.89], [-2.08, 8.33, 22.07], [-4.16, 10.41, 24.62], [-2.08, 8.33, 24.8], [-2.09, 8.32, 26.81], [-4.16, 8.33, 27.52], [-2.08, 10.41, 27.5], [-4.17, 10.42, 28.27], [-4.12, 10.48, 30.23], [-2.15, 8.34, 30.66], [0.01, 2.08, 7.76], [-6.25, 4.16, 8.11], [-6.24, 4.16, 10.08], [-4.16, 12.48, 10.82], [-6.24, 6.24, 10.82], [0.0, 2.08, 11.54], [0.0, 2.08, 13.53], [-6.24, 4.16, 13.71], [0.0, 2.08, 16.26], [-6.24, 4.16, 16.44], [-6.24, 4.16, 18.43], [0.0, 0.0, 19.16], [-6.24, 6.24, 19.16], [0.0, 2.08, 19.9], [0.0, 2.08, 21.89], [-6.24, 4.16, 22.07], [0.0, 2.08, 24.62], [-6.24, 4.16, 24.8], [-6.25, 4.16, 26.81], [-8.33, 4.16, 27.48], [-6.25, 6.24, 27.51], [-0.02, 2.07, 28.27], [0.01, 2.15, 30.23], [-6.25, 4.16, 30.78], [0.01, 6.24, 7.76], [2.08, 4.16, 8.11], [-6.24, 8.32, 10.08], [0.0, 4.16, 10.82], [2.08, 6.24, 10.82], [0.0, 6.24, 11.54], [0.0, 6.24, 13.53], [2.08, 4.16, 13.71], [0.0, 6.24, 16.26], [2.08, 4.16, 16.44], [2.08, 4.16, 18.43], [0.0, 4.16, 19.16], [2.08, 6.24, 19.16], [0.0, 6.24, 19.9], [0.0, 6.24, 21.89], [2.08, 4.16, 22.07], [0.0, 6.24, 24.62], [2.08, 4.16, 24.8], [-6.24, 8.32, 26.81], [0.0, 4.16, 27.49], [2.08, 6.25, 27.48], [0.01, 6.24, 28.26], [0.08, 6.25, 30.22], [1.99, 4.03, 30.79], [-4.16, 2.08, 7.76], [2.08, 8.32, 8.11], [2.08, 8.32, 10.08], [0.0, 8.32, 10.82], [-2.08, 2.08, 10.82], [0.0, 10.41, 11.54], [-4.16, 2.08, 13.53], [2.08, 8.33, 13.71], [-4.16, 2.08, 16.26], [2.08, 8.33, 16.44], [2.08, 8.33, 18.43], [0.0, 8.33, 19.16], [-2.08, 2.08, 19.16], [-4.16, 2.08, 19.9], [-4.16, 2.08, 21.89], [2.08, 8.33, 22.07], [-4.16, 2.08, 24.62], [2.08, 8.33, 24.8], [2.08, 8.33, 26.8], [-0.0, 8.32, 27.49], [-2.08, 2.09, 27.48], [-4.16, 2.07, 28.27], [-4.16, 2.1, 30.23], [1.99, 8.1, 31.0], [0.13, 4.6, 56.23], [-1.15, 1.12, 56.16], [0.25, 2.6, 55.51], [-4.23, 11.52, 55.33], [-6.49, 6.17, 54.17], [-2.34, 1.46, 53.93], [-5.85, 3.71, 53.99], [-3.3, 3.8, 53.68], [0.49, 2.47, 52.09], [-2.52, 4.64, 51.83], [-0.36, 4.82, 51.77], [-1.27, 0.61, 51.72], [-3.21, 3.42, 50.02], [-6.44, 6.23, 49.97], [1.62, 9.5, 49.9], [-5.72, 3.85, 49.63], [-1.42, 0.98, 48.06], [0.66, 2.47, 47.82], [3.32, 6.87, 47.87], [-0.35, 4.76, 47.61], [1.34, 9.68, 46.02], [0.44, 5.62, 45.77], [-3.64, 3.72, 45.72], [-6.63, 5.75, 45.65], [-0.25, 4.41, 43.96], [-1.4, 0.97, 43.91], [0.41, 2.16, 43.85], [-4.84, 11.08, 43.57], [-6.78, 6.13, 42.0], [-2.62, 1.37, 41.76], [-6.21, 3.69, 41.82], [-3.63, 3.67, 41.55], [0.13, 2.35, 39.96], [-2.84, 4.52, 39.71], [-0.69, 4.71, 39.66], [2.57, 8.81, 39.59], [-3.53, 3.33, 37.88], [-6.85, 6.13, 37.81], [1.28, 9.39, 37.8], [-6.1, 3.75, 37.5], [2.47, 9.15, 35.99], [0.17, 2.59, 35.66], [2.85, 6.64, 35.65], [-0.82, 4.83, 35.46], [0.61, 9.44, 34.42], [-0.27, 5.58, 33.33], [-4.1, 3.37, 33.37], [-6.93, 5.69, 33.62], [-1.95, 10.84, 56.23], [-3.23, 7.37, 56.16], [-1.83, 8.85, 55.51], [-2.14, 5.28, 55.33], [-0.25, 8.25, 54.17], [-4.42, 7.71, 53.93], [0.4, 5.79, 53.99], [2.94, 5.88, 53.68], [-1.6, 8.71, 52.09], [-4.6, 10.88, 51.83], [-2.44, 11.06, 51.77], [-3.35, 6.85, 51.72], [-5.29, 9.67, 50.02], [-0.2, 8.31, 49.97], [-4.63, 7.41, 49.9], [0.52, 5.93, 49.63], [-3.5, 7.23, 48.06], [-1.42, 8.71, 47.82], [-2.93, 4.79, 47.87], [-2.43, 11.01, 47.61], [-4.91, 7.6, 46.02], [-5.8, 3.54, 45.77], [2.6, 5.81, 45.72], [-0.39, 7.83, 45.65], [-2.33, 10.65, 43.96], [-3.48, 7.21, 43.91], [-1.67, 8.4, 43.85], [-2.76, 4.83, 43.57], [-0.54, 8.21, 42.0], [-4.7, 7.62, 41.76], [0.03, 5.78, 41.82], [2.61, 5.75, 41.55], [-1.95, 8.59, 39.96], [-4.93, 10.77, 39.71], [-2.77, 10.96, 39.66], [-3.67, 6.73, 39.59], [-5.62, 9.55, 37.9], [-0.55, 8.23, 37.85], [-5.0, 7.27, 37.82], [0.19, 5.84, 37.48], [-3.88, 7.06, 35.95], [-1.78, 8.45, 35.66], [-3.34, 4.64, 35.42], [-2.81, 10.82, 35.51], [-5.72, 7.88, 34.49], [-5.82, 4.07, 34.56], [2.04, 5.84, 33.43], [-0.89, 7.79, 33.38]], "largest_force_eV_per_A": 0.051}, "notes_on_the_results": {"warnings": ["The joined cell has next to no gap in r²SCAN, so the offsets depend on how the states there are filled."]}, "run_times": ["structure search with the learned potential PET-MAD and D3 (216 atoms): 395 s on 16 vCPUs (AMD EPYC).", "r²SCAN+rVV10 potentials and edges of a bulk crystal in our DFT code, 2 runs (8 to 12 atoms): 4 to 7 s each on 16 vCPUs (AMD EPYC).", "HSE06 band edges of a bulk crystal in our DFT code, 2 runs (8 to 12 atoms): 14 to 23 s each on 16 vCPUs (AMD EPYC).", "r²SCAN+rVV10 relaxation of a slab in our DFT code, 3 runs (96 to 216 atoms): 81 to 1,481 s each on 16 vCPUs (Intel Xeon).", "r²SCAN+rVV10 single point of a slab in our DFT code, 3 runs (96 to 216 atoms): 65 to 409 s each on 16 vCPUs (Intel Xeon)."]}